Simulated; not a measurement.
{"series": "Adsorption of compounds of Hf on hydroxylated monoclinic HfO₂(-111), with 2.3 terminal OH and 2.3 bridging OH per nm², beyond DFT", "what_changes": "the ligands", "about": "These values are gathered from the members' own records, and the series may have further members that aren't given here. A pair of members is compared in the methods that have both. The methods disagree on it if two put it in opposite orders, each by more than any stated margin, and it's otherwise too close to tell if one is within that margin. Signs are counted likewise. A percentage is null where the mean size is within the margin. Agreement between methods doesn't show that they're right.", "quantities": [{"quantity": "adsorption energy, in eV", "methods_and_checks": ["Plane-wave PAW DFT, with one adsorbate in a periodic slab's cell. A learned potential proposed the poses, r²SCAN+rVV10 relaxed the best, and the other functionals took its lowest structure, which they relaxed again on metals and left as it was elsewhere, so another form may be lower in them. Each value is for the lowest structure found in which the adsorbate stays whole, counted from the clean slab and the free adsorbate, and is negative for binding. A member that reacted in every start, or in effect in its lowest structure, is missing. Reactions weren't searched for and no barrier was calculated, so a member with no remark on a lower product may be only metastable too. Members can also differ in their cell, as each one's coverage shows, and unlike surfaces in their slab's thickness and in how fully they're ended. The methods beyond DFT are single points on r²SCAN+rVV10's structures. The RPA takes the whole slab and PBEsol's orbitals, and rSE adds renormalised single excitations. A CCSD(T)-corrected value is RPA+rSE's on the slab, or failing that r²SCAN+rVV10's, plus CCSD(T)'s difference from it on a capped cluster."], "members": [{"member": "HfCl4", "note": "0.8 per nm²; Hf bonded to the surface's O at 2.01 Å, hydrogen-bonded, with 1 Hf–Cl bond much stretched, with 1 Hf–O bond of the slab opened; the search also met a lower product of a reaction, at -3.20 eV in r²SCAN+rVV10; in r²SCAN+rVV10 its class is unchecked against measurements; its own record has a doubt; in RPA+rSE its class is unchecked against measurements", "RPA+rSE": -3.17, "RPA": -2.97, "r²SCAN+rVV10": -3.18, "rev-vdW-DF2": -2.65, "RPBE-D3": -2.37, "HSE06-D3": -3.42, "ωB97M-V": -3.36}, {"member": "Hf(NMe2)4", "note": "0.8 per nm²; Hf bonded to the surface's O at 2.14 Å, hydrogen-bonded; the search also met a lower product of a reaction, at -4.08 eV in r²SCAN+rVV10; in r²SCAN+rVV10 its class is unchecked against measurements; in RPA+rSE its class is unchecked against measurements", "RPA+rSE": -3.32, "RPA": -2.73, "r²SCAN+rVV10": -3.12, "rev-vdW-DF2": -2.4, "RPBE-D3": -2.38, "HSE06-D3": -3.15, "ωB97M-V": -3.34}], "agreement": {"margin": 0.05, "all methods": {"on_each_member's_sign": {"agree": 2, "disagree": 0}, "on_each_pair's_order": {"agree": 0, "disagree": 1}}, "RPA against RPA+rSE": {"on_each_member's_sign": {"agree": 2, "disagree": 0}, "on_each_pair's_order": {"agree": 0, "disagree": 1}, "mean_difference": 0.395, "mean_absolute_difference_as_percent_of_the_mean_size": 12.2, "mean_absolute_difference_in_changes_between_members_as_percent_of_their_mean_size": 260.0}, "r²SCAN+rVV10 against RPA+rSE": {"on_each_member's_sign": {"agree": 2, "disagree": 0}, "on_each_pair's_order": {"agree": 0, "disagree": 1}, "mean_difference": 0.095, "mean_absolute_difference_as_percent_of_the_mean_size": 3.2, "mean_absolute_difference_in_changes_between_members_as_percent_of_their_mean_size": 140.0}, "rev-vdW-DF2 against RPA+rSE": {"on_each_member's_sign": {"agree": 2, "disagree": 0}, "on_each_pair's_order": {"agree": 0, "disagree": 1}, "mean_difference": 0.72, "mean_absolute_difference_as_percent_of_the_mean_size": 22.2, "mean_absolute_difference_in_changes_between_members_as_percent_of_their_mean_size": 266.7}, "RPBE-D3 against RPA+rSE": {"on_each_member's_sign": {"agree": 2, "disagree": 0}, "on_each_pair's_order": {"agree": 0, "disagree": 0, "too_close_to_tell": 1}, "mean_difference": 0.87, "mean_absolute_difference_as_percent_of_the_mean_size": 26.8, "mean_absolute_difference_in_changes_between_members_as_percent_of_their_mean_size": 93.3}, "HSE06-D3 against RPA+rSE": {"on_each_member's_sign": {"agree": 2, "disagree": 0}, "on_each_pair's_order": {"agree": 0, "disagree": 1}, "mean_difference": -0.04, "mean_absolute_difference_as_percent_of_the_mean_size": 6.5, "mean_absolute_difference_in_changes_between_members_as_percent_of_their_mean_size": 280.0}, "ωB97M-V against RPA+rSE": {"on_each_member's_sign": {"agree": 2, "disagree": 0}, "on_each_pair's_order": {"agree": 0, "disagree": 0, "too_close_to_tell": 1}, "mean_difference": -0.105, "mean_absolute_difference_as_percent_of_the_mean_size": 3.2, "mean_absolute_difference_in_changes_between_members_as_percent_of_their_mean_size": 113.3}}}]}